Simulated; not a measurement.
{"step": "AlH(CH3)* → Al(CH3)* + H*", "face": "θ-CuAl₂(101)", "method": "r²SCAN+rVV10 single points in two plane-wave PAW programs, our DFT code and VASP 6.6.1 (at 600 eV, mostly on its GW or hard potentials, with real-space projectors and from a rough start in RPBE), on a saddle and the minima on its two sides, as rev-vdW-DF2 made them from a learned potential's path. They share the slab of 72 atoms, the k-mesh and the smearing. Both values are without spin, so that they can be compared. rev-vdW-DF2 found no moment at the saddle, though r²SCAN may have a lower, magnetic state. The minima needn't be the lowest states of the reactants and products, and a star marks what is adsorbed. This tests the programs, and says nothing of the functional's own error.", "bonded": {"before": "Al to 4 Al and 1 Cu; H to 1 Al", "top": "Al to 5 Al and 1 Cu; H to 1 Al", "after": "Al to 5 Al and 1 Cu; H to 1 Al and 1 Cu"}, "top_above_the_minimum_before_it_eV": {"our DFT code": 0.156, "VASP": 0.156, "difference": "0.000 eV, 0.0% of their mean size"}, "top_above_the_minimum_after_it_eV": {"our DFT code": 0.479, "VASP": 0.482, "difference": "0.003 eV, 0.6% of their mean size"}, "run_times": ["r²SCAN+rVV10 single point on a slab in our DFT code, with a search for lower electronic states, 3 runs (78 atoms): 155 to 254 s each on 16 vCPUs (AMD EPYC, Intel Xeon)."]}